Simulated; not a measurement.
{"material": "Cmc2₁ K₂Se₃(010) on P-43m Cu₃TaS₄(100)", "family": "junctions of semiconductors and insulators", "design": {"substrate": "Cu3TaS4", "film": "K2Se3", "fit": 1}, "method": "One abrupt interface between two stoichiometric slabs in vacuum, at 0 K, with the film strained to the substrate. Indices are on the axes of each space group's standard setting. Each crystal was relaxed beforehand in r²SCAN+rVV10 in VASP. The learned potential PET-MAD ranked its faces and endings, and with D3 chose the arrangement, and but for magnetic metals and some other magnets set the film's thinning and inner displacements and each slab's far face, which DFT holds as they are. r²SCAN+rVV10 in our DFT code (PAW, 480 eV, dipole correction) relaxed up to 6 Å on each side of the interface, and the same atoms of each slab alone, for up to three pairs of endings. The values are those of the pair with the highest work of separation less the cost of its two cuts, which is the potential's less what the bare slabs gain in DFT. That pair's bare substrate is then looked up in a table, made once beforehand, of the slabs that this library's calculations relaxed for the same cut of that face. The lowest in the same cell and on the same k-mesh is taken, unless one on another mesh, or in a smaller cell that tiles this one, is clearly lower. Any with more paired anions is passed over. The table's slab is run as it stands, in this cell and on this k-mesh, and here it's 0.26 J/m² lower than the search's own. So the work of separation, the substrate's bare levels and the dipole are that slab's. The bare film is the search's own, and may not be its lowest. The field that carries the joined cell's band edges to the interface is still fitted with the search's own slab. Band edges are those of the unstrained bulk crystals in HSE06, plus any spin–orbit shift, lined up by the atoms' potentials in each slab's middle, and followed to the interface along any field there. The spin–orbit shifts of Cu₃TaS₄ and K₂Se₃ are from r²SCAN in VASP.", "check_against_measurements": {"summary": "The valence offsets were compared with published measurements on 103 pairs, whatever face was measured, and the conduction offsets on 40, many of them derived from measured gaps. They were 0.91 and 0.93 eV off (root mean square). Half of the valence offsets were within 0.38 eV, but 19 missed by over 1 eV, and the worst by 3.9 eV. Sorted afterwards, those with a face that is said to be made neutral by a partly filled plane, or with a warning of a field, did no better than predicting no change, and those with a gap of over 6 eV were about 1.2 eV off. The work and the dipole are unchecked. About a fifth of the library was added after this comparison: most of its magnets, ordered alloys and semimetals, every crystal of over 24 atoms, and those with Pr, Nd or a noble gas.", "properties": {"valence offset": {"bar": "missed, with a mean error in a change of 0.92 eV, against a bar of 0.35 and 1.76 for predicting no change", "least_change_taken_as_resolved": "0.95 eV"}, "conduction offset": {"bar": "missed, with a mean error in a change of 0.70 eV, against a bar of 0.35 and 1.42 for predicting no change", "least_change_taken_as_resolved": "0.95 eV"}}}, "warnings": ["Nothing tests how far the two crystals would react in time, or whether this interface could be grown. Other faces, endings or oxygen contents can give very different values."], "caution": "Some of these results are doubtful; see the notes after them.", "substrate": {"formula": "Cu3TaS4", "space_group": "P-43m", "lattice_lengths_A": [5.448, 5.448, 5.448], "face": "(100)", "cells_in_the_ending": 2, "outer_planes_before_relaxing": "Cu, S₄ at 1.4 Å, Cu₄Ta₂ at 2.7 Å", "on_the_relaxed_bare_face": "each element's outermost atom lies at a depth of 0.0 Å for S, 1.3 Å for Ta and 1.3 Å for Cu", "hse06_gap_eV": 2.85, "r2scan_rvv10_gap_without_spin_orbit_coupling_eV": 2.06, "spin_orbit_coupling_included": true, "bare_ionisation_energy_eV": 6.71, "bare_electron_affinity_eV": 3.87}, "film": {"formula": "K2Se3", "space_group": "Cmc2_1", "lattice_lengths_A": [7.626, 10.361, 7.578], "face": "(010)", "cells_in_the_ending": 1, "outer_planes_before_relaxing": "K₂, Se₂ at 0.8 Å, Se at 1.3 Å, Se at 2.1 Å", "on_the_relaxed_bare_face": "each element's outermost atom lies at a depth of 0.0 Å for K and 0.6 Å for Se", "note": "The lattice lengths are the unstrained crystal's, and the bare levels the strained film's.", "hse06_gap_eV": 1.48, "r2scan_rvv10_gap_without_spin_orbit_coupling_eV": 0.92, "spin_orbit_coupling_included": true, "bare_ionisation_energy_eV": 3.86, "bare_electron_affinity_eV": 2.38}, "fit": "1 cell of K₂Se₃(010) on 2 of Cu₃TaS₄(100), with [100] along [011], in 59.4 Å² and 114 atoms; the film is strained by +1.7% and +1.0% in the plane and −0.8% along its normal", "values": {"valence_offset_eV": 0.79, "conduction_offset_eV": -0.57, "work_of_separation_J_per_m2": 0.59, "shortest_distance_across_A": 2.27, "interface_dipole_eV": -2.06, "alignment": "straddling (type I), with the lower conduction edge in K₂Se₃ and the higher valence edge in K₂Se₃"}, "standard_errors": {}, "definitions": {"valence_offset_eV": "The film's valence edge less the substrate's.", "conduction_offset_eV": "The film's conduction edge less the substrate's.", "work_of_separation_J_per_m2": "The energy to part the interface into two relaxed slabs, with the film still strained.", "shortest_distance_across_A": "The shortest distance between an atom of the substrate and one of the film.", "interface_dipole_eV": "How far joining raises the film's levels against the substrate's, from where a common vacuum level puts them."}, "search": ["the learned potential PET-MAD, with D3's dispersion, relaxed 32 placings of 2 pairs of endings, and has a work of separation of 0.90 J/m² for this one, against its own bare slabs", "Cu₃TaS₄(100) is made neutral by a partly filled outer plane, and ends, before relaxing and in 2 cells of its face, in Cu, S₄ at 1.4 Å, Cu₄Ta₂ at 2.7 Å", "K₂Se₃ ends, before relaxing and in one cell of its face, in K₂, Se₂ at 0.8 Å, Se at 1.3 Å, Se at 2.1 Å"], "other_endings": ["with K₂Se₃ ending in Se, Se₂ at 0.5 Å, K₂ at 1.2 Å, the search's own cells rank 0.19 J/m² behind in the same DFT, and that pair was taken no further"], "bonding": "shortest distance across 2.27 Å (Se–Cu, the film's atom first); contacts within 1.17 times their covalent radii and 0.7 Å of both atoms' shortest: Se–Cu 1.7 per nm² at 2.27 Å, K–S 6.7 per nm² at 3.27–3.38 Å", "structure": {"cell_A": [[5.448, 5.448, 0.0], [-5.448, 5.448, 0.0], [0.0, 0.0, 60.48]], "symbols": "Cu S S S S Cu Cu Ta Cu Cu Ta S S S S Cu Cu S S S S Cu Cu Ta Cu Cu Ta S S S S Cu Cu S S S S Cu Cu Ta Cu Cu Ta S S S S Cu Cu S S S S Cu Cu Ta Cu Cu Ta S S S S Cu K K Se Se Se Se Se Se K K K K Se Se Se Se Se Se K K K K Se Se Se Se Se Se K K K K Se Se Se Se Se Se K K K K Se Se Se Se Se Se K K", "substrate_atoms": 64, "positions_from_the_learned_potential_A": [[2.72, 2.73, 7.03], [-1.38, 9.51, 8.19], [1.38, 1.38, 8.2], [-1.34, 4.11, 8.19], [1.34, 6.79, 8.19], [0.0, 8.09, 9.53], [2.64, 5.45, 9.53], [-2.72, 8.17, 9.57], [0.0, 2.8, 9.53], [-2.65, 5.45, 9.52], [-2.72, 2.72, 9.38], [1.39, 4.05, 10.89], [-1.4, 6.84, 10.89], [1.41, 9.48, 10.77], [4.03, 6.86, 10.77], [2.72, 2.72, 12.26], [2.72, 8.17, 12.18], [4.06, 4.06, 13.6], [1.39, 1.39, 13.6], [-1.39, 4.06, 13.6], [1.39, 6.84, 13.6], [-0.0, 8.17, 14.94], [2.72, 5.45, 14.94], [-2.72, 8.17, 14.94], [0.0, 2.72, 14.94], [-2.72, 5.45, 14.94], [-2.72, 2.72, 14.94], [1.39, 4.06, 16.27], [-1.39, 6.84, 16.27], [-4.06, 4.06, 16.27], [-1.39, 1.39, 16.27], [-2.72, 8.17, 17.66], [-2.72, 2.72, 17.66], [4.06, 4.06, 19.05], [1.39, 1.39, 19.05], [-1.39, 4.06, 19.05], [1.39, 6.84, 19.05], [-0.0, 8.17, 20.39], [2.72, 5.45, 20.39], [-2.72, 8.17, 20.39], [0.0, 2.72, 20.39], [-2.72, 5.45, 20.39], [-2.72, 2.72, 20.39], [1.39, 4.06, 21.72], [-1.39, 6.84, 21.72], [-4.06, 4.06, 21.72], [-1.39, 1.39, 21.72], [2.73, 2.73, 23.12], [-2.72, 2.73, 23.09], [-1.4, 9.49, 24.53], [1.39, 1.42, 24.53], [-1.38, 4.05, 24.46], [1.41, 6.83, 24.46], [0.0, 8.11, 25.77], [2.7, 5.45, 25.8], [-2.72, 8.17, 25.89], [-0.0, 2.79, 25.83], [-2.69, 5.45, 25.76], [-2.72, 2.73, 25.79], [1.39, 4.1, 27.15], [-1.36, 6.79, 27.1], [-4.07, 4.07, 27.11], [4.05, 6.85, 27.16], [-2.73, 2.75, 28.42], [-0.46, 3.24, 53.45], [0.45, 7.78, 53.4], [2.7, 2.88, 52.88], [-0.06, 0.08, 52.88], [3.08, 5.18, 52.38], [-2.41, 5.2, 51.55], [-0.09, 5.55, 51.03], [-2.76, 2.88, 51.04], [0.66, 2.14, 50.33], [-0.6, 8.84, 50.15], [2.15, 6.1, 48.5], [-2.12, 4.91, 48.32], [-0.02, 0.17, 47.7], [2.63, 2.82, 47.7], [0.31, 2.48, 47.17], [0.31, 7.93, 46.38], [-2.82, 2.82, 45.85], [-0.03, 5.62, 45.85], [3.33, 4.91, 45.23], [-3.3, 6.1, 45.05], [-0.58, 3.37, 43.36], [0.61, 7.63, 43.18], [2.7, 2.89, 42.56], [-0.09, 0.1, 42.56], [3.04, 5.2, 42.03], [-2.41, 5.21, 41.23], [-0.1, 5.54, 40.71], [-2.75, 2.9, 40.71], [0.61, 2.18, 40.09], [-0.58, 8.82, 39.9], [2.15, 6.1, 38.22], [-2.12, 4.91, 38.04], [-0.02, 0.17, 37.42], [2.63, 2.82, 37.42], [0.31, 2.48, 36.89], [0.31, 7.93, 36.09], [-2.82, 2.82, 35.56], [-0.03, 5.62, 35.57], [3.33, 4.91, 34.95], [-3.3, 6.1, 34.76], [-0.51, 3.38, 33.1], [0.51, 7.63, 32.94], [2.68, 2.88, 32.23], [-0.1, 0.1, 32.21], [3.03, 5.19, 31.74], [-2.37, 5.28, 30.99], [-0.07, 5.52, 30.53], [-2.75, 2.92, 30.68], [0.62, 2.24, 29.65], [-0.68, 8.72, 29.56]], "relaxed_positions_A": [[2.72, 2.73, 7.03], [-1.38, 9.51, 8.19], [1.38, 1.38, 8.2], [-1.34, 4.11, 8.19], [1.34, 6.79, 8.19], [0.0, 8.09, 9.53], [2.64, 5.45, 9.53], [-2.72, 8.17, 9.57], [0.0, 2.8, 9.53], [-2.65, 5.45, 9.52], [-2.72, 2.72, 9.38], [1.39, 4.05, 10.89], [-1.4, 6.84, 10.89], [1.41, 9.48, 10.77], [4.03, 6.86, 10.77], [2.72, 2.72, 12.26], [2.72, 8.17, 12.18], [4.06, 4.06, 13.6], [1.39, 1.39, 13.6], [-1.39, 4.06, 13.6], [1.39, 6.84, 13.6], [0.0, 8.17, 14.94], [2.72, 5.45, 14.94], [-2.72, 8.17, 14.94], [0.0, 2.72, 14.94], [-2.72, 5.45, 14.94], [-2.72, 2.72, 14.94], [1.39, 4.06, 16.27], [-1.39, 6.84, 16.27], [-4.06, 4.06, 16.27], [-1.39, 1.39, 16.27], [-2.72, 8.17, 17.66], [-2.72, 2.72, 17.66], [4.06, 4.06, 19.05], [1.39, 1.39, 19.05], [-1.39, 4.06, 19.05], [1.39, 6.84, 19.05], [0.0, 8.17, 20.39], [2.72, 5.45, 20.39], [-2.72, 8.17, 20.39], [0.0, 2.72, 20.39], [-2.72, 5.45, 20.39], [-2.72, 2.72, 20.39], [1.39, 4.06, 21.72], [-1.39, 6.84, 21.72], [-4.06, 4.06, 21.72], [-1.39, 1.39, 21.72], [2.72, 2.73, 23.13], [-2.72, 2.72, 23.08], [-1.4, 9.49, 24.52], [1.39, 1.41, 24.52], [-1.39, 4.06, 24.46], [1.4, 6.83, 24.45], [-0.0, 8.12, 25.79], [2.69, 5.45, 25.8], [-2.72, 8.17, 25.9], [0.0, 2.78, 25.82], [-2.69, 5.45, 25.78], [-2.73, 2.73, 25.78], [1.38, 4.1, 27.14], [-1.36, 6.8, 27.12], [-4.05, 4.06, 27.12], [4.04, 6.86, 27.16], [-2.72, 2.76, 28.44], [-0.47, 3.23, 53.48], [0.44, 7.77, 53.42], [2.7, 2.87, 52.9], [-0.07, 0.07, 52.9], [3.07, 5.17, 52.41], [-2.42, 5.19, 51.58], [-0.1, 5.54, 51.06], [-2.77, 2.87, 51.07], [0.65, 2.13, 50.36], [-0.61, 8.83, 50.18], [2.14, 6.09, 48.53], [-2.13, 4.9, 48.35], [-0.03, 0.16, 47.73], [2.62, 2.81, 47.73], [0.31, 2.47, 47.2], [0.31, 7.92, 46.41], [-2.83, 2.81, 45.88], [-0.03, 5.61, 45.88], [3.32, 4.9, 45.26], [-3.31, 6.09, 45.07], [-0.59, 3.36, 43.39], [0.6, 7.62, 43.21], [2.69, 2.88, 42.59], [-0.1, 0.09, 42.59], [3.03, 5.19, 42.06], [-2.42, 5.2, 41.26], [-0.1, 5.53, 40.74], [-2.76, 2.89, 40.74], [0.6, 2.17, 40.12], [-0.59, 8.81, 39.93], [2.14, 6.09, 38.25], [-2.13, 4.9, 38.07], [-0.03, 0.16, 37.45], [2.62, 2.81, 37.45], [0.31, 2.47, 36.92], [0.31, 7.92, 36.12], [-2.83, 2.81, 35.59], [-0.03, 5.61, 35.6], [3.32, 4.9, 34.97], [-3.31, 6.09, 34.79], [-0.52, 3.39, 33.15], [0.52, 7.62, 32.97], [2.69, 2.86, 32.28], [-0.11, 0.08, 32.23], [3.0, 5.19, 31.8], [-2.38, 5.31, 30.98], [-0.06, 5.51, 30.54], [-2.73, 2.92, 30.71], [0.6, 2.27, 29.74], [-0.64, 8.73, 29.67]], "largest_force_eV_per_A": 0.014}, "notes_on_the_results": {"warnings": ["Cu₃TaS₄'s bare levels, and so the dipole, are those of its partly filled plane, and may be far from a real surface's. So may the line-up, where the crystals hardly bond.", "Alone, the slab of Cu₃TaS₄ has rearranged, moving an atom of Cu by 3.9 Å. Its bare levels are that slab's, and the work is measured against it.", "The method joins the film to the table's slab again only where under 0.5 J/m² of work is left, so this joined cell is the search's own, and may not be the lowest. A lower one would have a higher work, and could have another line-up and dipole.", "The comparison with measurements had each search's own bare slabs and joined cell, so it doesn't test a work that is found this way."]}, "run_times": ["structure search with the learned potential PET-MAD and D3 (114 atoms): 135 s on 16 vCPUs (AMD EPYC).", "r²SCAN+rVV10 potentials and edges of a bulk crystal in our DFT code, 2 runs (8 to 10 atoms): 9 to 14 s each on 16 vCPUs (AMD EPYC).", "HSE06 band edges of a bulk crystal in our DFT code, 2 runs (8 to 10 atoms): 15 to 18 s each on 16 vCPUs (AMD EPYC).", "r²SCAN+rVV10 relaxation of a slab in our DFT code, 5 runs (50 to 114 atoms): 44 to 403 s each on 16 vCPUs (AMD EPYC, Intel Xeon).", "r²SCAN+rVV10 single point of a slab in our DFT code, 5 runs (50 to 114 atoms): 66 to 585 s each on 16 vCPUs (AMD EPYC, Intel Xeon).", "r²SCAN+rVV10 single point of the table's slab in our DFT code (64 atoms): 142 s on 16 vCPUs (Intel Xeon).", "HSE06 band edges of Cu₃TaS₄, at listed points and over the zone, in our DFT code (8 atoms): 20 s on 16 vCPUs (AMD EPYC).", "HSE06 band edges of K₂Se₃, at listed points and over the zone, in our DFT code (10 atoms): 20 s on 16 vCPUs (AMD EPYC)."]}